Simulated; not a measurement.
{"formula": "SrCuS2", "space_group": "P4/nmm", "property": "Bader charges", "method": {"name": "r²SCAN, with Bader's analysis of the density", "program": "our DFT code", "known_error": "In our tests on over 100 crystals, our DFT code's and VASP's mean charges of an element differed by 0.01 e in the median, and by about 0.3 e at most, in perchlorates, where our DFT code's match a calculation with all the electrons."}, "notes": ["Sites are numbered by element in the order of the structure's list, and are given only where an element's atoms differ by 0.05 e or more.", "A Bader charge is not an oxidation state: in a salt it's usually smaller, and in an alloy it also counts how the atoms share the space.", "Our own script averages the atoms' charges, and gives any maximum of the density on a bond between two like atoms of a non-metal or metalloid to those atoms.", "Electrons between the atoms, as in an electride, count as an atom's unless the density has a maximum there."], "values": {"mean_charges_e": {"Sr": 1.57, "Cu": 0.58, "S": -1.07}, "charges_of_unlike_sites_e": {"S1": -0.76, "S2": -1.39}, "mean_basin_volumes_Å3": {"Sr": 19.2, "Cu": 11.8, "S": 26.8}}, "structure": {"origin_choice": 2, "cell": {"a": 4.329, "c": 9.03}, "sites": [["Sr", "2c", 0.25, 0.25, 0.3179], ["Cu", "2c", 0.25, 0.25, 0.9026], ["S", "2a", 0.75, 0.25, 0], ["S", "2c", 0.25, 0.25, 0.6452]], "relaxed_in": "r²SCAN", "starting_structure": "a guess, made by putting other elements into another crystal's structure, and relaxing or resizing it with learned potentials"}, "ground_state": {"method": "r²SCAN", "program": "our DFT code", "energy_above_hull_meV_per_atom": 77, "magnetic_order": "none"}, "run_times": {"this_property": ["Our DFT code, r²SCAN single point with Bader charges (8 atoms, 512 k-points): 25 s on 4 vCPUs (Intel Xeon)."]}}